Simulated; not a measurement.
{"material": "amorphous Si₆₉Ta₂₂Al₉ oxynitride with 19% N", "family": "silicate, aluminate and oxynitride glasses", "design": {"Al": 9, "Mg": 0, "Sr": 0, "La": 0, "Y": 0, "Sc": 0, "Ta": 22, "Ti": 0, "nitrogen": 19}, "nominal_atomic_percent": {"Si": 23.91, "Ta": 7.62, "Al": 3.12, "O": 52.93, "N": 12.42}, "method": "One small cell of this glass, which a learned potential quenched from the melt. r²SCAN in the DFT code relaxed the atoms without spin, in a cell whose volume the potential had set, and HSE06 was run on the result. A gap lies between a cell's highest filled and lowest empty levels at Γ, so tail and defect states count. The formation energy is from the elements' crystals and O₂ and N₂ molecules, with no correction. The quench is many orders of magnitude faster than any real melt's, and the glass has no hydrogen or pores, so a deposited film may be denser or lighter. This composition may crystallise, unmix or lose nitrogen when it is really melted.", "check_against_measurements": "None of these values has been checked against measurements.", "atoms_in_the_cell": {"Al": 2, "N": 10, "O": 41, "Si": 19, "Ta": 6}, "shows_crystalline_order": false, "formation_energy_ev_per_atom": -2.471, "r2scan_gap_ev": 3.193, "hse06_gap_ev": 4.126, "relaxation": {"converged": true, "steps": 12, "energy_change_ev": -0.273, "largest_force_left_ev_per_angstrom": 0.046}, "structure_from_the_learned_potential": {"cubic_cell_side_angstrom": 10.403, "positions_angstrom": {"Al": [[3.125, 6.881, 3.883], [5.585, 9.982, 7.831]], "N": [[5.846, 4.993, 0.31], [4.167, 6.051, 8.387], [0.543, 1.58, 3.947], [2.049, 8.688, 7.512], [3.835, 5.287, 3.133], [7.911, 1.994, 4.028], [6.79, 6.705, 5.066], [5.407, 3.307, 3.224], [1.759, 6.055, 9.207], [0.781, 6.523, 1.555]], "O": [[8.827, 5.013, 5.979], [0.785, 4.255, 3.071], [5.706, 8.637, 2.579], [4.216, 10.047, 0.954], [0.768, 3.802, 5.616], [6.598, 6.374, 7.894], [8.803, 7.787, 5.811], [8.135, 9.181, 2.069], [9.194, 2.411, 6.422], [6.143, 8.831, 6.577], [7.105, 0.464, 8.042], [8.325, 4.495, 9.893], [4.456, 7.407, 0.518], [3.136, 3.384, 8.41], [2.373, 0.998, 2.139], [7.4, 3.109, 1.604], [2.676, 1.178, 9.826], [6.289, 0.768, 2.503], [10.216, 4.176, 8.042], [0.377, 4.072, 0.157], [1.443, 6.591, 4.21], [2.149, 9.995, 4.579], [6.679, 2.455, 9.639], [4.219, 2.445, 1.02], [9.303, 6.128, 3.67], [7.243, 7.897, 10.242], [8.042, 0.081, 10.338], [2.909, 4.69, 0.376], [9.818, 8.497, 0.264], [4.42, 0.915, 7.837], [9.208, 2.092, 9.305], [10.007, 10.097, 6.031], [1.984, 8.545, 0.099], [4.83, 4.521, 5.704], [0.726, 9.393, 2.387], [7.403, 9.601, 4.453], [3.201, 8.163, 2.702], [3.974, 7.131, 5.443], [2.9, 3.071, 4.387], [4.767, 8.603, 8.738], [1.93, 1.263, 7.285]], "Si": [[7.761, 1.261, 9.263], [7.052, 3.756, 0.159], [3.059, 4.909, 9.001], [1.449, 0.225, 3.216], [7.259, 8.353, 5.535], [4.256, 4.009, 4.251], [9.844, 3.897, 6.518], [6.864, 9.718, 2.896], [0.457, 5.886, 3.172], [3.122, 1.708, 8.342], [3.401, 1.046, 0.878], [8.49, 6.313, 5.087], [1.277, 3.169, 4.199], [8.305, 8.996, 0.468], [9.653, 3.661, 9.456], [1.297, 5.414, 0.325], [0.763, 8.269, 1.161], [6.744, 2.31, 2.891], [4.345, 8.585, 1.679]], "Ta": [[5.823, 6.76, 9.598], [1.467, 10.063, 6.376], [4.524, 4.247, 1.614], [2.89, 7.812, 8.957], [9.243, 1.218, 4.976], [5.305, 6.246, 6.37]]}}, "structure_relaxed_by_dft": {"cubic_cell_side_angstrom": 10.403, "positions_angstrom": {"Al": [[3.106, 6.879, 3.855], [5.613, 9.97, 7.823]], "N": [[5.828, 4.99, 0.254], [4.145, 6.098, 8.361], [0.511, 1.529, 3.993], [2.13, 8.698, 7.499], [3.813, 5.285, 3.115], [7.982, 2.086, 3.972], [6.761, 6.709, 5.04], [5.388, 3.313, 3.269], [1.751, 6.061, 9.192], [0.773, 6.503, 1.554]], "O": [[8.723, 4.971, 5.993], [0.786, 4.23, 3.035], [5.688, 8.664, 2.675], [4.238, 10.053, 0.984], [0.694, 3.832, 5.557], [6.593, 6.463, 7.892], [8.79, 7.76, 5.787], [8.128, 9.19, 2.106], [9.196, 2.338, 6.389], [6.115, 8.845, 6.522], [7.164, 0.412, 8.015], [8.335, 4.465, 9.89], [4.505, 7.42, 0.558], [3.191, 3.389, 8.446], [2.375, 0.991, 2.166], [7.308, 3.096, 1.558], [2.7, 1.176, 9.855], [6.293, 0.782, 2.558], [10.183, 4.152, 7.998], [0.398, 4.054, 0.107], [1.433, 6.569, 4.205], [2.206, 9.994, 4.59], [6.686, 2.436, 9.583], [4.244, 2.439, 1.044], [9.305, 6.086, 3.694], [7.255, 7.933, 10.277], [8.009, 0.115, 10.381], [2.919, 4.711, 0.386], [9.815, 8.52, 0.302], [4.444, 0.896, 7.867], [9.216, 2.073, 9.263], [10.12, 10.091, 6.111], [1.971, 8.512, 0.091], [4.797, 4.557, 5.7], [0.733, 9.368, 2.416], [7.487, 9.665, 4.493], [3.187, 8.165, 2.686], [3.966, 7.173, 5.412], [2.854, 3.077, 4.403], [4.826, 8.584, 8.767], [1.958, 1.307, 7.301]], "Si": [[7.772, 1.247, 9.243], [7.024, 3.742, 0.1], [3.068, 4.929, 8.991], [1.463, 0.201, 3.243], [7.26, 8.34, 5.528], [4.207, 4.012, 4.243], [9.786, 3.858, 6.477], [6.862, 9.731, 2.935], [0.45, 5.852, 3.172], [3.15, 1.711, 8.373], [3.409, 1.043, 0.912], [8.463, 6.282, 5.084], [1.228, 3.143, 4.183], [8.305, 9.03, 0.504], [9.657, 3.637, 9.429], [1.291, 5.416, 0.308], [0.768, 8.258, 1.172], [6.725, 2.339, 2.892], [4.368, 8.586, 1.705]], "Ta": [[5.86, 6.816, 9.572], [1.531, 10.099, 6.385], [4.533, 4.263, 1.604], [2.902, 7.817, 8.95], [9.156, 1.139, 4.959], [5.26, 6.272, 6.333]]}}, "run_times": ["a learned potential's quench at 7 K/ps in LAMMPS, 4 melts to a run, 4 runs (398 to 401 atoms): 3,262 to 3,343 s each on 4 vCPUs (Intel Xeon).", "a learned potential's quench of 6 small cells in LAMMPS (78 atoms): 164 s on 4 vCPUs (Intel Xeon).", "r²SCAN relaxation, 6 runs (78 atoms): 30 to 196 s each on 16 vCPUs (AMD EPYC, Intel Xeon).", "r²SCAN single point, 6 runs (78 atoms): 5 to 26 s each on 16 vCPUs (AMD EPYC, Intel Xeon).", "HSE06 single point, 6 runs (78 atoms): 14 to 27 s each on 16 vCPUs (AMD EPYC, Intel Xeon)."]}